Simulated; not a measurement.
{"formula": "BaBO2(OH)", "space_group": "P2_1/c", "property": "Bader charges", "method": {"name": "r²SCAN, with Bader's analysis of the density", "program": "our DFT code", "known_error": "In our tests on over 100 crystals, our DFT code's and VASP's mean charges of an element differed by 0.01 e in the median, and by about 0.3 e at most, in perchlorates, where our DFT code's match a calculation with all the electrons."}, "notes": ["Sites are numbered by element in the order of the structure's list, and are given only where an element's atoms differ by 0.05 e or more.", "A Bader charge is not an oxidation state: in a salt it's usually smaller, and in an alloy it also counts how the atoms share the space.", "Our own script averages the atoms' charges, and gives any maximum of the density on a bond between two like atoms of a non-metal or metalloid to those atoms.", "The remaining notes are on the crystal's structure and ground state.", "The gap in r²SCAN is typically 20 to 30% too narrow, by our tests."], "caution": "The crystal's structure or ground state is in some doubt; see the notes after the results.", "values": {"mean_charges_e": {"Ba": 1.66, "H": 0.64, "B": 2.4, "O": -1.56}, "charges_of_unlike_sites_e": {"O1": -1.5, "O2": -1.6, "O3": -1.58}, "mean_basin_volumes_Å3": {"Ba": 25.5, "H": 1.5, "B": 1.8, "O": 17.8}}, "structure": {"cell": {"a": 4.196, "b": 10.168, "c": 8.628, "beta": 115.76}, "sites": [["Ba", "4e", 0.0584, 0.0138, 0.2692], ["H", "4e", 0.1782, 0.7358, 0.6063], ["B", "4e", 0.3035, 0.2485, 0.6045], ["O", "4e", 0.009, 0.1781, 0.9819], ["O", "4e", 0.3139, 0.1165, 0.5865], ["O", "4e", 0.461, 0.678, 0.2643]], "relaxed_in": "r²SCAN", "starting_structure": "a guess, made by putting other elements into another crystal's structure, and relaxing or resizing it with learned potentials"}, "ground_state": {"method": "r²SCAN", "program": "our DFT code", "energy_above_hull_meV_per_atom": 7, "magnetic_order": "none"}, "notes_on_the_results": {"notes": ["The remaining notes are on the crystal's structure and ground state.", "The crystal lies 7 meV per atom above another structure of this formula, one from our own calculations in space group P2_1/c too but with its atoms arranged differently."]}, "run_times": {"this_property": ["Our DFT code, r²SCAN single point with Bader charges (24 atoms, 120 k-points): 15 s on 16 vCPUs (AMD EPYC)."]}}